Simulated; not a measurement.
{"formula": "La2NiGe", "space_group": "Pnma", "property": "orbital make-up of the electronic states", "method": {"name": "r²SCAN, with Löwdin's projections of the states", "program": "our DFT code", "known_error": "In our tests on 61 crystals, our DFT code and VASP agreed within 0.05 eV on a centre and 1 point on a share nine times in ten, but another choice of orbitals often changes a share by 10 to 60% of itself, and typically moves a centre by 0.1 eV, or by 0.3 for an early metal's d and 0.7 for a metal's p."}, "notes": ["Our DFT code projects the states on free atoms' orbitals, made orthogonal by Löwdin's method, and our own script averages over energy, so counts and shares are approximate.", "A shell's centre is the mean energy of the middle 80% of its filled states, over all its element's atoms, and its marks are the means around their 10% and 90% points. Its count includes its share of the bonds, so a formally empty shell has one too.", "Energies are from the Fermi level, and states are counted down to −12 eV, or −17 for La 5d, Ge 4s and Ge 4p. A shell may have gaps between its marks, so its centre is a mean and needn't be a level. Weight in a distant band can pull a mark far out, and the centre too.", "Densities of states are of both spins, and are converged to about 5%, except beside narrow peaks and in dips. Those at the Fermi level are averaged over about 0.1 eV, so beside a steep edge they take in its tail.", "The rest of the states lies in shells that aren't named, such as most elements' outer s, or in no orbital, as between the atoms. Most metals' empty p shells aren't projected on, so their neighbours' counts and shares take in part of that weight.", "The d shell of La is wide enough to take in part of the neighbours' states, so its weight in the filled states and at the Fermi level can be too high.", "The f shell of La is empty in the free atom, so its count is mixed in from other states, and its weight in the filled states and at the Fermi level depends much on the projection."], "structure": {"cell": {"a": 8.099, "b": 4.447, "c": 11.254}, "sites": [["La", "4c", 0.0454, 0.25, 0.2027], ["La", "4c", 0.2951, 0.25, 0.9575], ["Ni", "4c", 0.4213, 0.25, 0.5264], ["Ge", "4c", 0.172, 0.25, 0.6622]], "relaxed_in": "r²SCAN", "starting_structure": "a guess, made by putting other elements into another crystal's structure, and relaxing or resizing it with learned potentials"}, "values": {"filled_shells": {"La 5d": {"electrons_per_atom": 2.2, "centre_eV": -1.88, "lower_mark_eV": -5.3, "upper_mark_eV": -0.4}, "La 4f": {"electrons_per_atom": 0.2, "centre_eV": -1.39, "lower_mark_eV": -3.2, "upper_mark_eV": -0.3}, "Ni 3d": {"electrons_per_atom": 8.8, "centre_eV": -1.87, "lower_mark_eV": -2.6, "upper_mark_eV": -0.9}, "Ge 4s": {"electrons_per_atom": 1.4, "centre_eV": -7.99, "lower_mark_eV": -8.3, "upper_mark_eV": -6.5}, "Ge 4p": {"electrons_per_atom": 3.1, "centre_eV": -1.74, "lower_mark_eV": -3.2, "upper_mark_eV": -0.5}}, "states_at_the_fermi_level_per_eV_per_atom": 0.58, "mean_states_per_eV_per_atom_in_ranges_from_the_fermi_level": {"−1.5 to 0 eV": 1.04, "−0.3 to 0 eV": 0.52, "0 to 0.3 eV": 0.8, "0 to 1.5 eV": 0.85}, "shares_at_the_fermi_level_percent": {"La 5d": 58, "Ni 3d": 13, "Ge 4p": 12, "La 4f": 6, "Ge 4s": 1, "the rest": 10}, "states_at_the_fermi_level_per_eV_per_atom_of_its_element": {"La 5d": 0.68, "La 4f": 0.074, "Ni 3d": 0.31, "Ge 4s": 0.012, "Ge 4p": 0.28}}, "ground_state": {"method": "r²SCAN", "program": "our DFT code", "energy_above_hull_meV_per_atom": 1, "magnetic_order": "none"}, "notes_on_the_results": {"notes": ["Within 1.5 eV of the Fermi level the density of states, per eV and atom and averaged over about 0.1 eV, is highest (1.40) at −1.35 eV. It stays above half of that from −2.83 to −0.28 eV, which reaches beyond those 1.5 eV. Within 1.5 eV of the Fermi level it is lowest (0.52) at −0.15 eV."]}, "run_times": {"this_property": ["Our DFT code, r²SCAN single point with density of states (16 atoms, 160 k-points, 720-point k-mesh for the density of states): 82 s on 16 vCPUs (AMD EPYC)."]}}